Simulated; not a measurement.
{"property": "energy of slip along a plane", "host": "Rh", "host_structure": "fcc", "slip": "slip by 1/2[1 -1 0] on (1 1 0)", "series": ["The slip by 1/2[1 -1 0] on (1 1 0) in fcc crystals", "Slip in fcc Rh"], "definition": "It's the generalised stacking-fault energy: the excess over the perfect crystal, for each unit of area, as the crystal above a plane slips on that below. Its highest value is the unstable fault energy, and isn't a dislocation's Peierls barrier. On the straight path the atoms and the cell relax only along the normal. Its second half mirrors its first. No atom relaxes along the vector, and the plane keeps its smallest cell, so a lower route may exist.", "method": "r²SCAN, with plane waves and PAW, in a leaning periodic cell of 16 atoms with no vacuum, and one slip plane in its 22 Å. The learned potential PET-MAD mapped 99 shifts, up to 0.9 Å to either side of the straight path. It found no route over 4% lower, and r²SCAN's top fell by under 2% when it was shaken and freed sideways. The plane waves faded out smoothly about a cutoff of 450 eV, with Gaussian smearing of 0.2 eV, and energies are taken to zero width. It was relaxed on 17×12×2 (generalised) k-points, and its energy is on 32×23×4 (generalised). The DFT code's search for lower electronic states ran on each final structure, and included magnetic ones. PBEsol, RPBE and LDA repeated the highest points as single points on r²SCAN's structures, at 360, 360 and 360 eV. The structures were scaled by 0.995 for PBEsol, 1.014 for RPBE and 0.988 for LDA, which brings the pure host to that functional's own volume. There is no spin–orbit coupling, and no vibration or temperature. Neighbours are listed out to 3.28 Å, or to 1.22 times the nearest one's distance if that is more.", "known_errors": "The energy of slip hasn't been checked against measurements. Cells half as long again moved six curves' tops by 0.3% on average. A search on a wider grid, with about four times the points, found no lower unbroken path for any of 20 curves drawn at random.", "geometry_r2SCAN": {"vector_in_the_printed_cells_ang": [2.688, 0.0, 0.0], "its_length_ang": 2.688, "gap_between_the_atomic_planes_ang": 1.344}, "straight_path": {"highest_energy_mJ_per_m2": {"r2SCAN": 1107, "PBEsol": 1228, "RPBE": 1004, "LDA": 1274}, "agreement": "The methods agree on the sign. They span 270, or 23% of their mean size.", "its_share_of_the_vector": 0.5, "steepest_slope_r2SCAN_GPa": 16.26, "curve_r2SCAN": {"share_of_the_vector": [0.1, 0.2, 0.3, 0.4, 0.5], "energy_mJ_per_m2": [213, 633, 950, 1081, 1107], "restoring_stress_GPa": [13.93, 14.89, 8.14, 2.41, 0.0], "expansion_along_the_normal_ang": [0.01, 0.03, 0.08, 0.12, 0.13], "shortest_distance_across_the_plane_ang": ["Rh–Rh 2.59", "Rh–Rh 2.54", "Rh–Rh 2.52", "Rh–Rh 2.50", "Rh–Rh 2.50"]}, "at_the_highest_point_r2SCAN": {"on_the_coarser_mesh_mJ_per_m2": 1109, "nearest_inequivalent_atoms": [{"element": "Rh", "height_ang": -4.77, "neighbours_ang": "1 Rh at 2.674, 10 Rh at 2.686, 1 Rh at 2.697", "bader_charge_e": 0.01}, {"element": "Rh", "height_ang": -3.44, "neighbours_ang": "1 Rh at 2.628, 1 Rh at 2.679, 6 Rh at 2.686, 4 Rh at 2.695", "bader_charge_e": 0.0}, {"element": "Rh", "height_ang": -2.08, "neighbours_ang": "4 Rh at 2.651, 2 Rh at 2.688, 5 Rh at 2.695, 2 Rh at 3.184", "bader_charge_e": 0.01}, {"element": "Rh", "height_ang": -0.81, "neighbours_ang": "2 Rh at 2.496, 1 Rh at 2.628, 4 Rh at 2.651, 2 Rh at 2.688, 2 Rh at 3.184", "bader_charge_e": -0.02}], "cell_ang": [[2.688, 0.0, 0.0], [0.0, 3.801, 0.0], [-1.344, 0.0, 21.634]], "atoms_ang": ["Rh 1.344 1.901 0.725", "Rh 0.000 0.000 2.069", "Rh 1.344 1.901 3.422", "Rh 0.000 0.000 4.754", "Rh 1.344 1.901 6.096", "Rh 0.000 0.000 7.433", "Rh 1.344 1.901 8.792", "Rh 0.000 0.000 10.061", "Rh 0.000 1.901 11.679", "Rh 1.344 0.000 12.948", "Rh 0.000 1.901 14.307", "Rh 1.344 0.000 15.645", "Rh 0.000 1.901 16.987", "Rh 1.344 0.000 18.319", "Rh 0.000 1.901 19.671", "Rh 1.344 0.000 21.016"]}}, "perfect_crystal_r2SCAN": {"space_group": "Fm-3m (225)", "unstrained_cell_to_which_the_indices_refer": {"a_ang": 3.801, "b_ang": 3.801, "c_ang": 3.801, "alpha": 90.0, "beta": 90.0, "gamma": 90.0}, "bulk_modulus_at_fixed_shape_and_sites_GPa": 281, "atoms": [{"element": "Rh", "neighbours_ang": "12 Rh at 2.688", "bader_charge_e": 0.0}]}, "run_times": ["r²SCAN relaxation of the perfect crystal, in the DFT code (1 atoms): 13 s on 8 vCPUs (AMD EPYC).", "a search of paths of slip on the learned potential PET-MAD (10 atoms): 22 s on 16 vCPUs (AMD EPYC).", "r²SCAN single points of the perfect crystal, in the DFT code, in which at least one calculation stopped for want of memory (16 atoms): 444 s on 8 vCPUs (AMD EPYC).", "r²SCAN relaxations and single points along a slip, in the DFT code, 2 runs (16 atoms): 489 to 1,126 s each on 16 vCPUs (AMD EPYC).", "PBEsol search for the perfect crystal's volume, in the DFT code (1 atoms): 7 s on 8 vCPUs (AMD EPYC).", "PBEsol single points on r²SCAN's structures, in the DFT code (16 atoms): 101 s on 16 vCPUs (AMD EPYC).", "RPBE search for the perfect crystal's volume, in the DFT code (1 atoms): 8 s on 8 vCPUs (AMD EPYC).", "RPBE single points on r²SCAN's structures, in the DFT code (16 atoms): 72 s on 32 vCPUs (AMD EPYC).", "LDA search for the perfect crystal's volume, in the DFT code (1 atoms): 5 s on 8 vCPUs (AMD EPYC).", "LDA single points on r²SCAN's structures, in the DFT code (16 atoms): 252 s on 16 vCPUs (AMD EPYC)."]}